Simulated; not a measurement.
{"formula": "FrY2CuS4", "space_group": "Cmcm", "property": "Bader charges", "method": {"name": "r²SCAN, with Bader's analysis of the density", "program": "our DFT code", "known_error": "In our tests on over 100 crystals, our DFT code's and VASP's mean charges of an element differed by 0.01 e in the median, and by about 0.3 e at most, in perchlorates, where our DFT code's match a calculation with all the electrons."}, "notes": ["Sites are numbered by element in the order of the structure's list, and are given only where an element's atoms differ by 0.05 e or more.", "A Bader charge is not an oxidation state: in a salt it's usually smaller, and in an alloy it also counts how the atoms share the space.", "Our own script averages the atoms' charges, and gives any maximum of the density on a bond between two like atoms of a non-metal or metalloid to those atoms.", "The values leave out spin–orbit coupling.", "The remaining notes are on the crystal's structure and ground state.", "Nearly all the compounds of Fr from which the hull is built are copies of like elements' compounds, so a missing competing phase is likelier than usual.", "r²SCAN puts Cu's and Ag's filled d levels too high, so such a compound's gap is typically 0.6 to 1.1 eV too narrow, and can close."], "values": {"mean_charges_e": {"Fr": 0.8, "Y": 2.03, "Cu": 0.47, "S": -1.33}, "charges_of_unlike_sites_e": {"S1": -1.45, "S2": -1.23, "S3": -1.32}, "mean_basin_volumes_Å3": {"Fr": 35.8, "Y": 15.0, "Cu": 13.5, "S": 29.7}}, "structure": {"cell": {"a": 4.018, "b": 14.192, "c": 13.9}, "sites": [["Fr", "4c", 0, 0.1043, 0.25], ["Y", "8f", 0, 0.3657, 0.0606], ["Cu", "4c", 0, 0.8293, 0.25], ["S", "4a", 0, 0, 0], ["S", "4c", 0, 0.4126, 0.25], ["S", "8f", 0, 0.2543, 0.6044]], "relaxed_in": "r²SCAN", "starting_structure": "a guess, made by putting other elements into another crystal's structure, with its cell estimated from like compounds, by learned potentials and a fit to DFT's volumes"}, "ground_state": {"method": "r²SCAN", "program": "our DFT code", "energy_above_hull_meV_per_atom": 0, "magnetic_order": "none"}, "run_times": {"this_property": ["Our DFT code, r²SCAN single point with Bader charges (16 atoms, 96 k-points): 89 s on 4 vCPUs (Intel Xeon)."]}}